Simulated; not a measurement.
{"series": "Thermal ALD on C54-TiSi₂(131) with SiH4 and then H2", "what_changes": "the metal's precursor", "about": "These values are gathered from the members' own records, and the series may have further members that aren't given here. A pair of members is compared in the methods that have both. The methods disagree on it if two put it in opposite orders, each by more than any stated margin, and it's otherwise too close to tell if one is within that margin. Signs are counted likewise. A percentage is null where the mean size is within the margin. Agreement between methods doesn't show that they're right.", "quantities": [{"quantity": "the lowest temperature at which the film grows, limited or not, in K", "methods_and_checks": ["Our own mean-field simulations of thermal ALD on one face of the film, every 25 °C from 50 to 650 °C, with rate constants from plane-wave DFT: rev-vdW-DF2's structures and vibrations, and each functional's single points. The model has only the film's own surface and buries free carbon only where a quantity says so, so it can miss the decomposition that ends a real window. It assumes that by-products never return, so that an uphill cycle can run, that a dose of Si or B limits itself, and that just one layer of a compound film can react in a cycle, and mixes freely. It also assumes that H and a co-reactant's own species don't crowd the precursor's, though in DFT's layers they do. Many windows rest on that, so a note gives rev-vdW-DF2's value with shared crowding where it differs. Each cycle has its own list of steps, whose choice can change a carbon-bearing precursor's growth hundreds of times, and decide whether there is any. A full layer can jam, since a step's products need their whole size in it, which can give a false lack of growth. Growth can be very sensitive to those sizes: making one residue 7% smaller cut one cycle's a hundredfold, and giving fragments that differ only in H their own sizes, in place of one, moved some onsets by over 200 K, in several functionals alike. Growth counts as the film's where it's near its composition, the precursor doesn't go on depositing with its residues, and no one foreign solid stays favoured, with over one atom a nm² of its foreign elements on the face, through all the doses (in unlimited growth, the precursor's) of the last cycle, or of most of the last ones where they swing. One usually is after some dose, so a real film may be impure. Growth doesn't count as self-limited where a longer dose of the precursor, or of a co-reactant with Al or Zn, was found to raise the deposit steeply, to several layers. All four functionals put every checked deposition from a halide, a carbonyl or RuO4 too far uphill, by about half of its enthalpy's mean size, so a lack of growth, or etching, may be false even where they agree. This model missed our pass mark against published processes (70% of each outcome right, and temperatures within 50 K, better than guessing their median and 75% in order). So did an earlier version, whose cases guided its changes. It ran at its own doses, on flat faces, and is fitted to no case, but wasn't built blind to any. Growth counted, self-limited or not, at any temperature that the paper tried, unless one foreign solid stayed favoured. The figures are rev-vdW-DF2's. Its new cases are too few for a pass. Of 6 processes that grew the metal, it grew it in 3, but all of those are just old cases with one more dose. In 6 that grew an oxide or a nitride, it grew no metal, but nothing else either. For 7 precursors, its temperatures of decomposition were a mean 219 K from the published ones (42% of the absolute temperature; +162 K with its sign), or 120 K (23%; +40 K) if their carbon can become graphite, against 85 K for guessing their median. Many of the published ones are only upper bounds, and one is disputed. On the old cases, which are no test of the changes, it grew the metal in 19 of the 24 that did (RPBE in 4, and rev-vdW-DF2 in 2 if every adsorbate crowds every other), and wrongly in 3 of the 11 that didn't. It was off by 78 K (16%; +58 K) in 18 lowest reported temperatures of growth, against 47 K for guessing, and by 267 K (50%; +255 K) in 8 of decomposition, or 126 K (24%; +37 K) with graphite, against 86 K. Temperatures outside 50 to 650 °C count as those ends, and without graphite 9 of the 15 precursors didn't decompose below 650 °C. Most of the processes that grew the metal burn the ligands of Ru, Rh or Ir, and none confirms the model's growth from a chloride, or of a silicide or an aluminide. The model also missed our pass mark on published processes for Co, Cu, Ni, Pt, W and four nitrides, with no silicide or aluminide among them. They were listed beforehand, but the model was then changed after runs on closely related cycles, and a few weren't calculated. In rev-vdW-DF2 it grew the metal in 13 of 15 that did (7 if every adsorbate crowds every other, and 4 in RPBE), though two of those were only a Cu precursor's own decomposition. The count stayed at 13 until more of nitrogen's steps were added, which made it 14, but that came after these results had been seen, so the gain is no test. It grew the metal in just 2 of 12 more that had been set aside as poorer tests. It grew a conducting nitride in 2 of 10 that did, and only from 450 °C. Of 28 that gave an oxide, another nitride or nothing, it wrongly grew the conductor in 11 (4 with that crowding), and nothing in 14. With O₂ or O₃ as the only co-reactant, all 12 processes of Co, Cu, Ni and W really gave oxides, but it gave the metal in 7. It was off by a mean 122 K (23% of the absolute temperature; +89 K with its sign) in 11 lowest reported temperatures of growth, most of all on the nitrides, against 79 K for guessing their median. In 11 temperatures of decomposition, many only bounds and none on Cu or Ni, it was off by 264 K (51%; +264 K), or 135 K (26%; +84 K) with graphite, against 66 K. Those figures count as 650 °C the 2 that didn't grow below that, and the 7 that didn't decompose (1 with graphite)."], "members": [{"member": "Ti(C6H6)2", "note": "None up to 923 K in RPBE. With shared crowding, none. The cycles already deposit from 573 K in rev-vdW-DF2 (solid SiC), 573 K in r²SCAN+rVV10 (solid SiC) and 573 K in optB88-vdW (solid SiC), and only the favouring of that solid keeps this from counting. How much of it would form wasn't calculated. At 375 °C rev-vdW-DF2 favours solid C after Ti(C6H6)2, by 0.79 eV an atom; and SiC after SiH4, by 0.93 eV an atom. The model keeps such atoms on top, for another dose to remove, so a real film may be less pure, or that solid. The precursor's carbon has no sink in the model's main runs, so any that stays shuts the face, and limits the growth by assumption. A lack of deposition by the precursor alone, or a window's upper end, is therefore no sign that it's stable. In the other limit, if its carbon can also become graphite with no barrier, which may be too easy, the precursor alone first goes on depositing at 325 °C in rev-vdW-DF2. Near or below the simulated amounts of Si*, DFT's layers rebuild the face or react, so their saturation is unsure, and a real face may go on reacting.", "rev-vdW-DF2": 623.0, "r²SCAN+rVV10": 623.0, "optB88-vdW": 648.0}, {"member": "Ti(CH3)2Cp2", "note": "None up to 923 K in rev-vdW-DF2 and optB88-vdW. The cycles already deposit from 623 K in rev-vdW-DF2 (solid SiC), 648 K in r²SCAN+rVV10 (solid SiC), 623 K in optB88-vdW (solid SiC) and 748 K in RPBE (solid SiC), and only the favouring of that solid keeps this from counting. How much of it would form wasn't calculated. The precursor's carbon has no sink in the model's main runs, so any that stays shuts the face, and limits the growth by assumption. A lack of deposition by the precursor alone, or a window's upper end, is therefore no sign that it's stable. In the other limit, if its carbon can also become graphite with no barrier, which may be too easy, the precursor alone first goes on depositing at 375 °C in rev-vdW-DF2. At 375 °C in rev-vdW-DF2; 350 °C in optB88-vdW the cycles don't settle, but swing, and their mean is given. Such swings need the model's uniform layer, and may not be real. Near or below the simulated amounts of Si*, DFT's layers rebuild the face or react, so their saturation is unsure, and a real face may go on reacting.", "r²SCAN+rVV10": 723.0, "RPBE": 798.0}, {"member": "Ti(CH3)Cl3", "note": "With shared crowding, 648 K. At 325 °C rev-vdW-DF2 favours solid C after Ti(CH3)Cl3, by 1.00 eV an atom; and SiC after SiH4, by 0.88 eV an atom. The model keeps such atoms on top, for another dose to remove, so a real film may be less pure, or that solid. Any metal from the precursor by itself grows at this compound face's rates, though it would soon cover the face, so such growth may be false. The precursor's carbon has no sink in the model's main runs, so any that stays shuts the face, and limits the growth by assumption. A lack of deposition by the precursor alone, or a window's upper end, is therefore no sign that it's stable. In the other limit, if its carbon can also become graphite with no barrier, which may be too easy, the precursor alone first goes on depositing at 275 °C in rev-vdW-DF2. That rate is an upper bound, and the pressure can be several powers of ten off, so any etching, onset or end of growth there is unsure. Growth counts as self-limited at 450 to 650 °C in optB88-vdW, though it's unlimited at a lower temperature. Only thresholds tell the two apart, so it may still rise in step with the dose. Near or below the simulated amounts of Si*, DFT's layers rebuild the face or react, so their saturation is unsure, and a real face may go on reacting.", "rev-vdW-DF2": 523.0, "r²SCAN+rVV10": 548.0, "optB88-vdW": 523.0, "RPBE": 548.0}, {"member": "Ti(CH3CH(CH3)O)4", "note": "None up to 923 K in rev-vdW-DF2, r²SCAN+rVV10 and optB88-vdW. The cycles already deposit from 773 K in rev-vdW-DF2 (solid SiO2), 823 K in r²SCAN+rVV10 (solid SiO2), 773 K in optB88-vdW (solid SiO2) and 498 K in RPBE (solid SiC), and only the favouring of that solid keeps this from counting. How much of it would form wasn't calculated. Any metal from the precursor by itself grows at this compound face's rates, though it would soon cover the face, so such growth may be false. The precursor's carbon has no sink in the model's main runs, so any that stays shuts the face, and limits the growth by assumption. A lack of deposition by the precursor alone, or a window's upper end, is therefore no sign that it's stable. In the other limit, if its carbon can also become graphite with no barrier, which may be too easy, the precursor alone first goes on depositing at 300 °C in rev-vdW-DF2. Near or below the simulated amounts of O* and Si*, DFT's layers rebuild the face or react, so their saturation is unsure, and a real face may go on reacting.", "RPBE": 823.0}, {"member": "Ti(N(CH3)2)2Cl2", "note": "None up to 923 K in rev-vdW-DF2, r²SCAN+rVV10 and optB88-vdW. The cycles already deposit from 623 K in rev-vdW-DF2 (solid Si3N4), 673 K in r²SCAN+rVV10 (solid Si3N4) and 673 K in optB88-vdW (solid Si3N4), and only the favouring of that solid keeps this from counting. How much of it would form wasn't calculated. Any metal from the precursor by itself grows at this compound face's rates, though it would soon cover the face, so such growth may be false. The precursor's carbon has no sink in the model's main runs, so any that stays shuts the face, and limits the growth by assumption. A lack of deposition by the precursor alone, or a window's upper end, is therefore no sign that it's stable. In the other limit, if its carbon can also become graphite with no barrier, which may be too easy, the precursor alone first goes on depositing at 500 °C in rev-vdW-DF2. Near or below the simulated amounts of N* and Si*, DFT's layers rebuild the face or react, so their saturation is unsure, and a real face may go on reacting.", "RPBE": 748.0}, {"member": "Ti(N(CH3)2)3Cp", "note": "None up to 923 K in rev-vdW-DF2, r²SCAN+rVV10, optB88-vdW and RPBE. The cycles already deposit from 648 K in rev-vdW-DF2 (solid Si3N4), 748 K in r²SCAN+rVV10 (solid Si3N4) and 623 K in optB88-vdW (solid Si3N4), and only the favouring of that solid keeps this from counting. How much of it would form wasn't calculated. As the precursor lands, a ligand already lets go of much of its hold on the metal, so its binding includes that, and its first barriers aren't those of the whole molecule. Whether a search finds such a form is partly chance, and can make similar precursors' binding differ by over 2 eV. The precursor's carbon has no sink in the model's main runs, so any that stays shuts the face, and limits the growth by assumption. A lack of deposition by the precursor alone, or a window's upper end, is therefore no sign that it's stable. In the other limit, if its carbon can also become graphite with no barrier, which may be too easy, the precursor alone first goes on depositing at 400 °C in rev-vdW-DF2. Near or below the simulated amounts of N* and Si*, DFT's layers rebuild the face or react, so their saturation is unsure, and a real face may go on reacting."}, {"member": "Ti(N(CH3)2)4", "note": "None up to 923 K in rev-vdW-DF2, r²SCAN+rVV10, optB88-vdW and RPBE. The cycles already deposit from 623 K in rev-vdW-DF2 (solid Si3N4), 773 K in r²SCAN+rVV10 (solid Si3N4) and 673 K in optB88-vdW (solid Si3N4), and only the favouring of that solid keeps this from counting. How much of it would form wasn't calculated. The precursor's carbon has no sink in the model's main runs, so any that stays shuts the face, and limits the growth by assumption. A lack of deposition by the precursor alone, or a window's upper end, is therefore no sign that it's stable. In the other limit, if its carbon can also become graphite with no barrier, which may be too easy, the precursor alone first goes on depositing at 375 °C in rev-vdW-DF2. Near or below the simulated amounts of N* and Si*, DFT's layers rebuild the face or react, so their saturation is unsure, and a real face may go on reacting."}, {"member": "TiBr4", "note": "With shared crowding, 723 K. Up to 400 °C the film is etched as TiBr3 in only some functionals (400 °C in RPBE), so that may be their error. Near or below the simulated amounts of Si*, DFT's layers rebuild the face or react, so their saturation is unsure, and a real face may go on reacting.", "rev-vdW-DF2": 648.0, "r²SCAN+rVV10": 673.0, "optB88-vdW": 648.0, "RPBE": 573.0}, {"member": "TiCl4", "note": "Near or below the simulated amounts of Si*, DFT's layers rebuild the face or react, so their saturation is unsure, and a real face may go on reacting.", "rev-vdW-DF2": 673.0, "r²SCAN+rVV10": 698.0, "optB88-vdW": 673.0, "RPBE": 598.0}, {"member": "TiCpCl3", "note": "None up to 923 K in optB88-vdW. With shared crowding, none. The cycles already deposit from 648 K in rev-vdW-DF2 (solid SiC), 673 K in r²SCAN+rVV10 (solid SiC), 623 K in optB88-vdW (solid SiC) and 698 K in RPBE (solid SiC), and only the favouring of that solid keeps this from counting. How much of it would form wasn't calculated. The precursor's carbon has no sink in the model's main runs, so any that stays shuts the face, and limits the growth by assumption. A lack of deposition by the precursor alone, or a window's upper end, is therefore no sign that it's stable. In the other limit, if its carbon can also become graphite with no barrier, which may be too easy, the precursor alone first goes on depositing at 425 °C in rev-vdW-DF2. Near or below the simulated amounts of Si*, DFT's layers rebuild the face or react, so their saturation is unsure, and a real face may go on reacting.", "rev-vdW-DF2": 723.0, "r²SCAN+rVV10": 748.0, "RPBE": 773.0}, {"member": "TiF4", "note": "TiF3 leaves as fast as its vapour pressure in the model allows at 275 to 325 °C in rev-vdW-DF2; 375 to 475 °C in r²SCAN+rVV10; 325 to 400 °C in optB88-vdW. That rate is an upper bound, and the pressure can be several powers of ten off, so any etching, onset or end of growth there is unsure. Near or below the simulated amounts of Si*, DFT's layers rebuild the face or react, so their saturation is unsure, and a real face may go on reacting.", "rev-vdW-DF2": 673.0, "r²SCAN+rVV10": 723.0, "optB88-vdW": 673.0, "RPBE": 623.0}, {"member": "TiI4", "note": "With shared crowding, none. Up to 400 °C the film is etched as TiI3 (which is assumed to be as volatile as TiBr3) in only some functionals (375 to 400 °C in RPBE), so that may be their error. Near or below the simulated amounts of Si*, DFT's layers rebuild the face or react, so their saturation is unsure, and a real face may go on reacting.", "rev-vdW-DF2": 573.0, "r²SCAN+rVV10": 623.0, "optB88-vdW": 573.0, "RPBE": 523.0}], "agreement": {"all methods but RPBE": {"on_each_member's_sign": {"agree": 7, "disagree": 0}, "on_each_pair's_order": {"agree": 13, "disagree": 0, "too_close_to_tell": 8}}, "all methods": {"on_each_member's_sign": {"agree": 8, "disagree": 0}, "on_each_pair's_order": {"agree": 14, "disagree": 0, "too_close_to_tell": 13}}, "rev-vdW-DF2 against r²SCAN+rVV10": {"on_each_member's_sign": {"agree": 7, "disagree": 0}, "on_each_pair's_order": {"agree": 15, "disagree": 0, "too_close_to_tell": 6}, "mean_difference": -28.6, "mean_absolute_difference_as_percent_of_the_mean_size": 4.3, "mean_absolute_difference_in_changes_between_members_as_percent_of_their_mean_size": 22.9}, "optB88-vdW against r²SCAN+rVV10": {"on_each_member's_sign": {"agree": 6, "disagree": 0}, "on_each_pair's_order": {"agree": 8, "disagree": 0, "too_close_to_tell": 7}, "mean_absolute_difference_as_percent_of_the_mean_size": 5.1, "mean_absolute_difference_in_changes_between_members_as_percent_of_their_mean_size": 39.1}, "RPBE against r²SCAN+rVV10": {"on_each_member's_sign": {"agree": 7, "disagree": 0}, "on_each_pair's_order": {"agree": 13, "disagree": 0, "too_close_to_tell": 8}, "mean_difference": -42.9, "mean_absolute_difference_as_percent_of_the_mean_size": 10.6, "mean_absolute_difference_in_changes_between_members_as_percent_of_their_mean_size": 102.9}}}, {"quantity": "the lowest temperature at which the precursor by itself goes on depositing its metal, or a carbide, nitride, oxide or phosphide of it, in K", "methods_and_checks": ["Our own mean-field simulations of thermal ALD on one face of the film, every 25 °C from 50 to 650 °C, with rate constants from plane-wave DFT: rev-vdW-DF2's structures and vibrations, and each functional's single points. The model has only the film's own surface and buries free carbon only where a quantity says so, so it can miss the decomposition that ends a real window. It assumes that by-products never return, so that an uphill cycle can run, that a dose of Si or B limits itself, and that just one layer of a compound film can react in a cycle, and mixes freely. It also assumes that H and a co-reactant's own species don't crowd the precursor's, though in DFT's layers they do. Many windows rest on that, so a note gives rev-vdW-DF2's value with shared crowding where it differs. Each cycle has its own list of steps, whose choice can change a carbon-bearing precursor's growth hundreds of times, and decide whether there is any. A full layer can jam, since a step's products need their whole size in it, which can give a false lack of growth. Growth can be very sensitive to those sizes: making one residue 7% smaller cut one cycle's a hundredfold, and giving fragments that differ only in H their own sizes, in place of one, moved some onsets by over 200 K, in several functionals alike. Growth counts as the film's where it's near its composition, the precursor doesn't go on depositing with its residues, and no one foreign solid stays favoured, with over one atom a nm² of its foreign elements on the face, through all the doses (in unlimited growth, the precursor's) of the last cycle, or of most of the last ones where they swing. One usually is after some dose, so a real film may be impure. Growth doesn't count as self-limited where a longer dose of the precursor, or of a co-reactant with Al or Zn, was found to raise the deposit steeply, to several layers. All four functionals put every checked deposition from a halide, a carbonyl or RuO4 too far uphill, by about half of its enthalpy's mean size, so a lack of growth, or etching, may be false even where they agree. This model missed our pass mark against published processes (70% of each outcome right, and temperatures within 50 K, better than guessing their median and 75% in order). So did an earlier version, whose cases guided its changes. It ran at its own doses, on flat faces, and is fitted to no case, but wasn't built blind to any. Growth counted, self-limited or not, at any temperature that the paper tried, unless one foreign solid stayed favoured. The figures are rev-vdW-DF2's. Its new cases are too few for a pass. Of 6 processes that grew the metal, it grew it in 3, but all of those are just old cases with one more dose. In 6 that grew an oxide or a nitride, it grew no metal, but nothing else either. For 7 precursors, its temperatures of decomposition were a mean 219 K from the published ones (42% of the absolute temperature; +162 K with its sign), or 120 K (23%; +40 K) if their carbon can become graphite, against 85 K for guessing their median. Many of the published ones are only upper bounds, and one is disputed. On the old cases, which are no test of the changes, it grew the metal in 19 of the 24 that did (RPBE in 4, and rev-vdW-DF2 in 2 if every adsorbate crowds every other), and wrongly in 3 of the 11 that didn't. It was off by 78 K (16%; +58 K) in 18 lowest reported temperatures of growth, against 47 K for guessing, and by 267 K (50%; +255 K) in 8 of decomposition, or 126 K (24%; +37 K) with graphite, against 86 K. Temperatures outside 50 to 650 °C count as those ends, and without graphite 9 of the 15 precursors didn't decompose below 650 °C. Most of the processes that grew the metal burn the ligands of Ru, Rh or Ir, and none confirms the model's growth from a chloride, or of a silicide or an aluminide. The model also missed our pass mark on published processes for Co, Cu, Ni, Pt, W and four nitrides, with no silicide or aluminide among them. They were listed beforehand, but the model was then changed after runs on closely related cycles, and a few weren't calculated. In rev-vdW-DF2 it grew the metal in 13 of 15 that did (7 if every adsorbate crowds every other, and 4 in RPBE), though two of those were only a Cu precursor's own decomposition. The count stayed at 13 until more of nitrogen's steps were added, which made it 14, but that came after these results had been seen, so the gain is no test. It grew the metal in just 2 of 12 more that had been set aside as poorer tests. It grew a conducting nitride in 2 of 10 that did, and only from 450 °C. Of 28 that gave an oxide, another nitride or nothing, it wrongly grew the conductor in 11 (4 with that crowding), and nothing in 14. With O₂ or O₃ as the only co-reactant, all 12 processes of Co, Cu, Ni and W really gave oxides, but it gave the metal in 7. It was off by a mean 122 K (23% of the absolute temperature; +89 K with its sign) in 11 lowest reported temperatures of growth, most of all on the nitrides, against 79 K for guessing their median. In 11 temperatures of decomposition, many only bounds and none on Cu or Ni, it was off by 264 K (51%; +264 K), or 135 K (26%; +84 K) with graphite, against 66 K. Those figures count as 650 °C the 2 that didn't grow below that, and the 7 that didn't decompose (1 with graphite)."], "members": [{"member": "Ti(C6H6)2", "note": "No temperature can be given in rev-vdW-DF2, r²SCAN+rVV10, optB88-vdW and RPBE. The precursor's carbon has no sink in the model's main runs, so any that stays shuts the face, and limits the growth by assumption. A lack of deposition by the precursor alone, or a window's upper end, is therefore no sign that it's stable. In the other limit, if its carbon can also become graphite with no barrier, which may be too easy, the precursor alone first goes on depositing at 325 °C in rev-vdW-DF2."}, {"member": "Ti(CH3)2Cp2", "note": "No temperature can be given in rev-vdW-DF2, r²SCAN+rVV10, optB88-vdW and RPBE. The precursor's carbon has no sink in the model's main runs, so any that stays shuts the face, and limits the growth by assumption. A lack of deposition by the precursor alone, or a window's upper end, is therefore no sign that it's stable. In the other limit, if its carbon can also become graphite with no barrier, which may be too easy, the precursor alone first goes on depositing at 375 °C in rev-vdW-DF2."}, {"member": "Ti(CH3)Cl3", "note": "No temperature can be given in rev-vdW-DF2 and r²SCAN+rVV10. With shared crowding, 523 K. Any metal from the precursor by itself grows at this compound face's rates, though it would soon cover the face, so such growth may be false. The precursor's carbon has no sink in the model's main runs, so any that stays shuts the face, and limits the growth by assumption. A lack of deposition by the precursor alone, or a window's upper end, is therefore no sign that it's stable. In the other limit, if its carbon can also become graphite with no barrier, which may be too easy, the precursor alone first goes on depositing at 275 °C in rev-vdW-DF2. TiCl3 leaves as fast as its vapour pressure in the model allows at 200 to 225 °C in r²SCAN+rVV10; 225 to 250 °C in optB88-vdW. That rate is an upper bound, and the pressure can be several powers of ten off, so any etching, onset or end of growth there is unsure.", "optB88-vdW": 573.0, "RPBE": 598.0}, {"member": "Ti(CH3CH(CH3)O)4", "note": "No temperature can be given in rev-vdW-DF2 and r²SCAN+rVV10. With shared crowding, 823 K. Any metal from the precursor by itself grows at this compound face's rates, though it would soon cover the face, so such growth may be false. The precursor's carbon has no sink in the model's main runs, so any that stays shuts the face, and limits the growth by assumption. A lack of deposition by the precursor alone, or a window's upper end, is therefore no sign that it's stable. In the other limit, if its carbon can also become graphite with no barrier, which may be too easy, the precursor alone first goes on depositing at 300 °C in rev-vdW-DF2. Near or below the simulated amounts of O*, DFT's layers rebuild the face or react, so their saturation is unsure, and a real face may go on reacting.", "optB88-vdW": 898.0, "RPBE": 573.0}, {"member": "Ti(N(CH3)2)2Cl2", "note": "No temperature can be given in RPBE. With shared crowding, 823 K. Any metal from the precursor by itself grows at this compound face's rates, though it would soon cover the face, so such growth may be false. The precursor's carbon has no sink in the model's main runs, so any that stays shuts the face, and limits the growth by assumption. A lack of deposition by the precursor alone, or a window's upper end, is therefore no sign that it's stable. In the other limit, if its carbon can also become graphite with no barrier, which may be too easy, the precursor alone first goes on depositing at 500 °C in rev-vdW-DF2. Near or below the simulated amounts of N*, DFT's layers rebuild the face or react, so their saturation is unsure, and a real face may go on reacting.", "rev-vdW-DF2": 773.0, "r²SCAN+rVV10": 848.0, "optB88-vdW": 823.0}, {"member": "Ti(N(CH3)2)3Cp", "note": "No temperature can be given in rev-vdW-DF2, r²SCAN+rVV10, optB88-vdW and RPBE. As the precursor lands, a ligand already lets go of much of its hold on the metal, so its binding includes that, and its first barriers aren't those of the whole molecule. Whether a search finds such a form is partly chance, and can make similar precursors' binding differ by over 2 eV. The precursor's carbon has no sink in the model's main runs, so any that stays shuts the face, and limits the growth by assumption. A lack of deposition by the precursor alone, or a window's upper end, is therefore no sign that it's stable. In the other limit, if its carbon can also become graphite with no barrier, which may be too easy, the precursor alone first goes on depositing at 400 °C in rev-vdW-DF2. Near or below the simulated amounts of N*, DFT's layers rebuild the face or react, so their saturation is unsure, and a real face may go on reacting."}, {"member": "Ti(N(CH3)2)4", "note": "No temperature can be given in rev-vdW-DF2, r²SCAN+rVV10, optB88-vdW and RPBE. The precursor's carbon has no sink in the model's main runs, so any that stays shuts the face, and limits the growth by assumption. A lack of deposition by the precursor alone, or a window's upper end, is therefore no sign that it's stable. In the other limit, if its carbon can also become graphite with no barrier, which may be too easy, the precursor alone first goes on depositing at 375 °C in rev-vdW-DF2. Near or below the simulated amounts of N*, DFT's layers rebuild the face or react, so their saturation is unsure, and a real face may go on reacting."}, {"member": "TiBr4", "note": "None up to 923 K in rev-vdW-DF2, r²SCAN+rVV10, optB88-vdW and RPBE."}, {"member": "TiCl4", "note": "None up to 923 K in rev-vdW-DF2, r²SCAN+rVV10, optB88-vdW and RPBE. "}, {"member": "TiCpCl3", "note": "No temperature can be given in rev-vdW-DF2, r²SCAN+rVV10, optB88-vdW and RPBE. The precursor's carbon has no sink in the model's main runs, so any that stays shuts the face, and limits the growth by assumption. A lack of deposition by the precursor alone, or a window's upper end, is therefore no sign that it's stable. In the other limit, if its carbon can also become graphite with no barrier, which may be too easy, the precursor alone first goes on depositing at 425 °C in rev-vdW-DF2."}, {"member": "TiF4", "note": "None up to 923 K in rev-vdW-DF2, r²SCAN+rVV10, optB88-vdW and RPBE. TiF3 leaves as fast as its vapour pressure in the model allows at 375 to 400 °C in r²SCAN+rVV10; 325 °C in optB88-vdW. That rate is an upper bound, and the pressure can be several powers of ten off, so any etching, onset or end of growth there is unsure."}, {"member": "TiI4", "note": "None up to 923 K in rev-vdW-DF2, r²SCAN+rVV10, optB88-vdW and RPBE."}], "agreement": {"all methods but RPBE": {"on_each_member's_sign": {"agree": 1, "disagree": 0}, "on_each_pair's_order": {"agree": 0, "disagree": 0}}, "all methods": {"on_each_member's_sign": {"agree": 3, "disagree": 0}, "on_each_pair's_order": {"agree": 0, "disagree": 0, "too_close_to_tell": 1}}, "RPBE against optB88-vdW": {"on_each_member's_sign": {"agree": 2, "disagree": 0}, "on_each_pair's_order": {"agree": 0, "disagree": 0, "too_close_to_tell": 1}, "mean_absolute_difference_as_percent_of_the_mean_size": 23.8, "mean_absolute_difference_in_changes_between_members_as_percent_of_their_mean_size": 107.7}}}, {"quantity": "the lowest temperature at which one dose of the precursor by itself leaves a C atom a nm² in broken ligands, in K", "methods_and_checks": ["Our own mean-field simulations of thermal ALD on one face of the film, every 25 °C from 50 to 650 °C, with rate constants from plane-wave DFT: rev-vdW-DF2's structures and vibrations, and each functional's single points. The model has only the film's own surface and buries free carbon only where a quantity says so, so it can miss the decomposition that ends a real window. It assumes that by-products never return, so that an uphill cycle can run, that a dose of Si or B limits itself, and that just one layer of a compound film can react in a cycle, and mixes freely. It also assumes that H and a co-reactant's own species don't crowd the precursor's, though in DFT's layers they do. Many windows rest on that, so a note gives rev-vdW-DF2's value with shared crowding where it differs. Each cycle has its own list of steps, whose choice can change a carbon-bearing precursor's growth hundreds of times, and decide whether there is any. A full layer can jam, since a step's products need their whole size in it, which can give a false lack of growth. Growth can be very sensitive to those sizes: making one residue 7% smaller cut one cycle's a hundredfold, and giving fragments that differ only in H their own sizes, in place of one, moved some onsets by over 200 K, in several functionals alike. Growth counts as the film's where it's near its composition, the precursor doesn't go on depositing with its residues, and no one foreign solid stays favoured, with over one atom a nm² of its foreign elements on the face, through all the doses (in unlimited growth, the precursor's) of the last cycle, or of most of the last ones where they swing. One usually is after some dose, so a real film may be impure. Growth doesn't count as self-limited where a longer dose of the precursor, or of a co-reactant with Al or Zn, was found to raise the deposit steeply, to several layers. All four functionals put every checked deposition from a halide, a carbonyl or RuO4 too far uphill, by about half of its enthalpy's mean size, so a lack of growth, or etching, may be false even where they agree. This model missed our pass mark against published processes (70% of each outcome right, and temperatures within 50 K, better than guessing their median and 75% in order). So did an earlier version, whose cases guided its changes. It ran at its own doses, on flat faces, and is fitted to no case, but wasn't built blind to any. Growth counted, self-limited or not, at any temperature that the paper tried, unless one foreign solid stayed favoured. The figures are rev-vdW-DF2's. Its new cases are too few for a pass. Of 6 processes that grew the metal, it grew it in 3, but all of those are just old cases with one more dose. In 6 that grew an oxide or a nitride, it grew no metal, but nothing else either. For 7 precursors, its temperatures of decomposition were a mean 219 K from the published ones (42% of the absolute temperature; +162 K with its sign), or 120 K (23%; +40 K) if their carbon can become graphite, against 85 K for guessing their median. Many of the published ones are only upper bounds, and one is disputed. On the old cases, which are no test of the changes, it grew the metal in 19 of the 24 that did (RPBE in 4, and rev-vdW-DF2 in 2 if every adsorbate crowds every other), and wrongly in 3 of the 11 that didn't. It was off by 78 K (16%; +58 K) in 18 lowest reported temperatures of growth, against 47 K for guessing, and by 267 K (50%; +255 K) in 8 of decomposition, or 126 K (24%; +37 K) with graphite, against 86 K. Temperatures outside 50 to 650 °C count as those ends, and without graphite 9 of the 15 precursors didn't decompose below 650 °C. Most of the processes that grew the metal burn the ligands of Ru, Rh or Ir, and none confirms the model's growth from a chloride, or of a silicide or an aluminide. The model also missed our pass mark on published processes for Co, Cu, Ni, Pt, W and four nitrides, with no silicide or aluminide among them. They were listed beforehand, but the model was then changed after runs on closely related cycles, and a few weren't calculated. In rev-vdW-DF2 it grew the metal in 13 of 15 that did (7 if every adsorbate crowds every other, and 4 in RPBE), though two of those were only a Cu precursor's own decomposition. The count stayed at 13 until more of nitrogen's steps were added, which made it 14, but that came after these results had been seen, so the gain is no test. It grew the metal in just 2 of 12 more that had been set aside as poorer tests. It grew a conducting nitride in 2 of 10 that did, and only from 450 °C. Of 28 that gave an oxide, another nitride or nothing, it wrongly grew the conductor in 11 (4 with that crowding), and nothing in 14. With O₂ or O₃ as the only co-reactant, all 12 processes of Co, Cu, Ni and W really gave oxides, but it gave the metal in 7. It was off by a mean 122 K (23% of the absolute temperature; +89 K with its sign) in 11 lowest reported temperatures of growth, most of all on the nitrides, against 79 K for guessing their median. In 11 temperatures of decomposition, many only bounds and none on Cu or Ni, it was off by 264 K (51%; +264 K), or 135 K (26%; +84 K) with graphite, against 66 K. Those figures count as 650 °C the 2 that didn't grow below that, and the 7 that didn't decompose (1 with graphite)."], "members": [{"member": "Ti(C6H6)2", "note": "None up to 923 K in RPBE. Perhaps lower in rev-vdW-DF2, r²SCAN+rVV10 and optB88-vdW. The precursor's carbon has no sink in the model's main runs, so any that stays shuts the face, and limits the growth by assumption. A lack of deposition by the precursor alone, or a window's upper end, is therefore no sign that it's stable. In the other limit, if its carbon can also become graphite with no barrier, which may be too easy, the precursor alone first goes on depositing at 325 °C in rev-vdW-DF2.", "rev-vdW-DF2": 323.0, "r²SCAN+rVV10": 323.0, "optB88-vdW": 323.0}, {"member": "Ti(CH3)2Cp2", "note": "Perhaps lower in rev-vdW-DF2, r²SCAN+rVV10, optB88-vdW and RPBE. The precursor's carbon has no sink in the model's main runs, so any that stays shuts the face, and limits the growth by assumption. A lack of deposition by the precursor alone, or a window's upper end, is therefore no sign that it's stable. In the other limit, if its carbon can also become graphite with no barrier, which may be too easy, the precursor alone first goes on depositing at 375 °C in rev-vdW-DF2.", "rev-vdW-DF2": 323.0, "r²SCAN+rVV10": 323.0, "optB88-vdW": 323.0, "RPBE": 323.0}, {"member": "Ti(CH3)Cl3", "note": "Perhaps lower in rev-vdW-DF2, r²SCAN+rVV10, optB88-vdW and RPBE. Any metal from the precursor by itself grows at this compound face's rates, though it would soon cover the face, so such growth may be false. The precursor's carbon has no sink in the model's main runs, so any that stays shuts the face, and limits the growth by assumption. A lack of deposition by the precursor alone, or a window's upper end, is therefore no sign that it's stable. In the other limit, if its carbon can also become graphite with no barrier, which may be too easy, the precursor alone first goes on depositing at 275 °C in rev-vdW-DF2. TiCl3 leaves as fast as its vapour pressure in the model allows at 200 to 225 °C in r²SCAN+rVV10; 225 to 250 °C in optB88-vdW. That rate is an upper bound, and the pressure can be several powers of ten off, so any etching, onset or end of growth there is unsure.", "rev-vdW-DF2": 323.0, "r²SCAN+rVV10": 323.0, "optB88-vdW": 323.0, "RPBE": 323.0}, {"member": "Ti(CH3CH(CH3)O)4", "note": "Perhaps lower in rev-vdW-DF2, r²SCAN+rVV10 and optB88-vdW. With shared crowding, 498 K. Any metal from the precursor by itself grows at this compound face's rates, though it would soon cover the face, so such growth may be false. The precursor's carbon has no sink in the model's main runs, so any that stays shuts the face, and limits the growth by assumption. A lack of deposition by the precursor alone, or a window's upper end, is therefore no sign that it's stable. In the other limit, if its carbon can also become graphite with no barrier, which may be too easy, the precursor alone first goes on depositing at 300 °C in rev-vdW-DF2. Near or below the simulated amounts of O*, DFT's layers rebuild the face or react, so their saturation is unsure, and a real face may go on reacting.", "rev-vdW-DF2": 323.0, "r²SCAN+rVV10": 323.0, "optB88-vdW": 323.0, "RPBE": 648.0}, {"member": "Ti(N(CH3)2)2Cl2", "note": "Perhaps lower in rev-vdW-DF2, r²SCAN+rVV10, optB88-vdW and RPBE. Any metal from the precursor by itself grows at this compound face's rates, though it would soon cover the face, so such growth may be false. The precursor's carbon has no sink in the model's main runs, so any that stays shuts the face, and limits the growth by assumption. A lack of deposition by the precursor alone, or a window's upper end, is therefore no sign that it's stable. In the other limit, if its carbon can also become graphite with no barrier, which may be too easy, the precursor alone first goes on depositing at 500 °C in rev-vdW-DF2. Near or below the simulated amounts of N*, DFT's layers rebuild the face or react, so their saturation is unsure, and a real face may go on reacting.", "rev-vdW-DF2": 323.0, "r²SCAN+rVV10": 323.0, "optB88-vdW": 323.0, "RPBE": 323.0}, {"member": "Ti(N(CH3)2)3Cp", "note": "None up to 923 K in RPBE. Perhaps lower in rev-vdW-DF2, r²SCAN+rVV10 and optB88-vdW. As the precursor lands, a ligand already lets go of much of its hold on the metal, so its binding includes that, and its first barriers aren't those of the whole molecule. Whether a search finds such a form is partly chance, and can make similar precursors' binding differ by over 2 eV. The precursor's carbon has no sink in the model's main runs, so any that stays shuts the face, and limits the growth by assumption. A lack of deposition by the precursor alone, or a window's upper end, is therefore no sign that it's stable. In the other limit, if its carbon can also become graphite with no barrier, which may be too easy, the precursor alone first goes on depositing at 400 °C in rev-vdW-DF2. Near or below the simulated amounts of N*, DFT's layers rebuild the face or react, so their saturation is unsure, and a real face may go on reacting.", "rev-vdW-DF2": 323.0, "r²SCAN+rVV10": 323.0, "optB88-vdW": 323.0}, {"member": "Ti(N(CH3)2)4", "note": "None up to 923 K in RPBE. Perhaps lower in rev-vdW-DF2, r²SCAN+rVV10 and optB88-vdW. The precursor's carbon has no sink in the model's main runs, so any that stays shuts the face, and limits the growth by assumption. A lack of deposition by the precursor alone, or a window's upper end, is therefore no sign that it's stable. In the other limit, if its carbon can also become graphite with no barrier, which may be too easy, the precursor alone first goes on depositing at 375 °C in rev-vdW-DF2. Near or below the simulated amounts of N*, DFT's layers rebuild the face or react, so their saturation is unsure, and a real face may go on reacting.", "rev-vdW-DF2": 323.0, "r²SCAN+rVV10": 323.0, "optB88-vdW": 323.0}, {"member": "TiCpCl3", "note": "With shared crowding, 573 K. The precursor's carbon has no sink in the model's main runs, so any that stays shuts the face, and limits the growth by assumption. A lack of deposition by the precursor alone, or a window's upper end, is therefore no sign that it's stable. In the other limit, if its carbon can also become graphite with no barrier, which may be too easy, the precursor alone first goes on depositing at 425 °C in rev-vdW-DF2.", "rev-vdW-DF2": 423.0, "r²SCAN+rVV10": 473.0, "optB88-vdW": 423.0, "RPBE": 573.0}], "agreement": {"all methods but RPBE": {"on_each_member's_sign": {"agree": 8, "disagree": 0}, "on_each_pair's_order": {"agree": 7, "disagree": 0, "too_close_to_tell": 21}}, "all methods": {"on_each_member's_sign": {"agree": 8, "disagree": 0}, "on_each_pair's_order": {"agree": 6, "disagree": 1, "too_close_to_tell": 21}}, "r²SCAN+rVV10 against rev-vdW-DF2": {"on_each_member's_sign": {"agree": 8, "disagree": 0}, "on_each_pair's_order": {"agree": 7, "disagree": 0, "too_close_to_tell": 21}, "mean_difference": 6.25, "mean_absolute_difference_as_percent_of_the_mean_size": 1.9, "mean_absolute_difference_in_changes_between_members_as_percent_of_their_mean_size": null}, "optB88-vdW against rev-vdW-DF2": {"on_each_member's_sign": {"agree": 8, "disagree": 0}, "on_each_pair's_order": {"agree": 7, "disagree": 0, "too_close_to_tell": 21}, "mean_difference": 0.0, "mean_absolute_difference_as_percent_of_the_mean_size": 0.0, "mean_absolute_difference_in_changes_between_members_as_percent_of_their_mean_size": null}, "RPBE against rev-vdW-DF2": {"on_each_member's_sign": {"agree": 5, "disagree": 0}, "on_each_pair's_order": {"agree": 3, "disagree": 1, "too_close_to_tell": 6}, "mean_difference": 95.0, "mean_absolute_difference_as_percent_of_the_mean_size": 27.7, "mean_absolute_difference_in_changes_between_members_as_percent_of_their_mean_size": 400.0}}}, {"quantity": "the lowest temperature at which the precursor by itself goes on depositing if its carbon can also become graphite with no barrier, in K", "methods_and_checks": ["Our own mean-field simulations of thermal ALD on one face of the film, every 25 °C from 50 to 650 °C, with rate constants from plane-wave DFT: rev-vdW-DF2's structures and vibrations, and each functional's single points. The model has only the film's own surface and buries free carbon only where a quantity says so, so it can miss the decomposition that ends a real window. It assumes that by-products never return, so that an uphill cycle can run, that a dose of Si or B limits itself, and that just one layer of a compound film can react in a cycle, and mixes freely. It also assumes that H and a co-reactant's own species don't crowd the precursor's, though in DFT's layers they do. Many windows rest on that, so a note gives rev-vdW-DF2's value with shared crowding where it differs. Each cycle has its own list of steps, whose choice can change a carbon-bearing precursor's growth hundreds of times, and decide whether there is any. A full layer can jam, since a step's products need their whole size in it, which can give a false lack of growth. Growth can be very sensitive to those sizes: making one residue 7% smaller cut one cycle's a hundredfold, and giving fragments that differ only in H their own sizes, in place of one, moved some onsets by over 200 K, in several functionals alike. Growth counts as the film's where it's near its composition, the precursor doesn't go on depositing with its residues, and no one foreign solid stays favoured, with over one atom a nm² of its foreign elements on the face, through all the doses (in unlimited growth, the precursor's) of the last cycle, or of most of the last ones where they swing. One usually is after some dose, so a real film may be impure. Growth doesn't count as self-limited where a longer dose of the precursor, or of a co-reactant with Al or Zn, was found to raise the deposit steeply, to several layers. All four functionals put every checked deposition from a halide, a carbonyl or RuO4 too far uphill, by about half of its enthalpy's mean size, so a lack of growth, or etching, may be false even where they agree. This model missed our pass mark against published processes (70% of each outcome right, and temperatures within 50 K, better than guessing their median and 75% in order). So did an earlier version, whose cases guided its changes. It ran at its own doses, on flat faces, and is fitted to no case, but wasn't built blind to any. Growth counted, self-limited or not, at any temperature that the paper tried, unless one foreign solid stayed favoured. The figures are rev-vdW-DF2's. Its new cases are too few for a pass. Of 6 processes that grew the metal, it grew it in 3, but all of those are just old cases with one more dose. In 6 that grew an oxide or a nitride, it grew no metal, but nothing else either. For 7 precursors, its temperatures of decomposition were a mean 219 K from the published ones (42% of the absolute temperature; +162 K with its sign), or 120 K (23%; +40 K) if their carbon can become graphite, against 85 K for guessing their median. Many of the published ones are only upper bounds, and one is disputed. On the old cases, which are no test of the changes, it grew the metal in 19 of the 24 that did (RPBE in 4, and rev-vdW-DF2 in 2 if every adsorbate crowds every other), and wrongly in 3 of the 11 that didn't. It was off by 78 K (16%; +58 K) in 18 lowest reported temperatures of growth, against 47 K for guessing, and by 267 K (50%; +255 K) in 8 of decomposition, or 126 K (24%; +37 K) with graphite, against 86 K. Temperatures outside 50 to 650 °C count as those ends, and without graphite 9 of the 15 precursors didn't decompose below 650 °C. Most of the processes that grew the metal burn the ligands of Ru, Rh or Ir, and none confirms the model's growth from a chloride, or of a silicide or an aluminide. The model also missed our pass mark on published processes for Co, Cu, Ni, Pt, W and four nitrides, with no silicide or aluminide among them. They were listed beforehand, but the model was then changed after runs on closely related cycles, and a few weren't calculated. In rev-vdW-DF2 it grew the metal in 13 of 15 that did (7 if every adsorbate crowds every other, and 4 in RPBE), though two of those were only a Cu precursor's own decomposition. The count stayed at 13 until more of nitrogen's steps were added, which made it 14, but that came after these results had been seen, so the gain is no test. It grew the metal in just 2 of 12 more that had been set aside as poorer tests. It grew a conducting nitride in 2 of 10 that did, and only from 450 °C. Of 28 that gave an oxide, another nitride or nothing, it wrongly grew the conductor in 11 (4 with that crowding), and nothing in 14. With O₂ or O₃ as the only co-reactant, all 12 processes of Co, Cu, Ni and W really gave oxides, but it gave the metal in 7. It was off by a mean 122 K (23% of the absolute temperature; +89 K with its sign) in 11 lowest reported temperatures of growth, most of all on the nitrides, against 79 K for guessing their median. In 11 temperatures of decomposition, many only bounds and none on Cu or Ni, it was off by 264 K (51%; +264 K), or 135 K (26%; +84 K) with graphite, against 66 K. Those figures count as 650 °C the 2 that didn't grow below that, and the 7 that didn't decompose (1 with graphite)."], "members": [{"member": "Ti(C6H6)2", "note": "No temperature can be given in RPBE. With shared crowding, 623 K. The precursor's carbon has no sink in the model's main runs, so any that stays shuts the face, and limits the growth by assumption. A lack of deposition by the precursor alone, or a window's upper end, is therefore no sign that it's stable. In the other limit, if its carbon can also become graphite with no barrier, which may be too easy, the precursor alone first goes on depositing at 325 °C in rev-vdW-DF2.", "rev-vdW-DF2": 598.0, "r²SCAN+rVV10": 623.0, "optB88-vdW": 598.0}, {"member": "Ti(CH3)2Cp2", "note": "The precursor's carbon has no sink in the model's main runs, so any that stays shuts the face, and limits the growth by assumption. A lack of deposition by the precursor alone, or a window's upper end, is therefore no sign that it's stable. In the other limit, if its carbon can also become graphite with no barrier, which may be too easy, the precursor alone first goes on depositing at 375 °C in rev-vdW-DF2.", "rev-vdW-DF2": 648.0, "r²SCAN+rVV10": 673.0, "optB88-vdW": 623.0, "RPBE": 773.0}, {"member": "Ti(CH3)Cl3", "note": "With shared crowding, 498 K. Any metal from the precursor by itself grows at this compound face's rates, though it would soon cover the face, so such growth may be false. The precursor's carbon has no sink in the model's main runs, so any that stays shuts the face, and limits the growth by assumption. A lack of deposition by the precursor alone, or a window's upper end, is therefore no sign that it's stable. In the other limit, if its carbon can also become graphite with no barrier, which may be too easy, the precursor alone first goes on depositing at 275 °C in rev-vdW-DF2. TiCl3 leaves as fast as its vapour pressure in the model allows at 200 to 225 °C in r²SCAN+rVV10; 225 to 250 °C in optB88-vdW. That rate is an upper bound, and the pressure can be several powers of ten off, so any etching, onset or end of growth there is unsure.", "rev-vdW-DF2": 548.0, "r²SCAN+rVV10": 548.0, "optB88-vdW": 548.0, "RPBE": 598.0}, {"member": "Ti(CH3CH(CH3)O)4", "note": "Any metal from the precursor by itself grows at this compound face's rates, though it would soon cover the face, so such growth may be false. The precursor's carbon has no sink in the model's main runs, so any that stays shuts the face, and limits the growth by assumption. A lack of deposition by the precursor alone, or a window's upper end, is therefore no sign that it's stable. In the other limit, if its carbon can also become graphite with no barrier, which may be too easy, the precursor alone first goes on depositing at 300 °C in rev-vdW-DF2. Near or below the simulated amounts of O*, DFT's layers rebuild the face or react, so their saturation is unsure, and a real face may go on reacting.", "rev-vdW-DF2": 573.0, "r²SCAN+rVV10": 723.0, "optB88-vdW": 548.0, "RPBE": 523.0}, {"member": "Ti(N(CH3)2)2Cl2", "note": "No temperature can be given in RPBE. With shared crowding, 823 K. Any metal from the precursor by itself grows at this compound face's rates, though it would soon cover the face, so such growth may be false. The precursor's carbon has no sink in the model's main runs, so any that stays shuts the face, and limits the growth by assumption. A lack of deposition by the precursor alone, or a window's upper end, is therefore no sign that it's stable. In the other limit, if its carbon can also become graphite with no barrier, which may be too easy, the precursor alone first goes on depositing at 500 °C in rev-vdW-DF2. Near or below the simulated amounts of N*, DFT's layers rebuild the face or react, so their saturation is unsure, and a real face may go on reacting.", "rev-vdW-DF2": 773.0, "r²SCAN+rVV10": 773.0, "optB88-vdW": 823.0}, {"member": "Ti(N(CH3)2)3Cp", "note": "No temperature can be given in RPBE. As the precursor lands, a ligand already lets go of much of its hold on the metal, so its binding includes that, and its first barriers aren't those of the whole molecule. Whether a search finds such a form is partly chance, and can make similar precursors' binding differ by over 2 eV. The precursor's carbon has no sink in the model's main runs, so any that stays shuts the face, and limits the growth by assumption. A lack of deposition by the precursor alone, or a window's upper end, is therefore no sign that it's stable. In the other limit, if its carbon can also become graphite with no barrier, which may be too easy, the precursor alone first goes on depositing at 400 °C in rev-vdW-DF2. Near or below the simulated amounts of N*, DFT's layers rebuild the face or react, so their saturation is unsure, and a real face may go on reacting.", "rev-vdW-DF2": 673.0, "r²SCAN+rVV10": 898.0, "optB88-vdW": 648.0}, {"member": "Ti(N(CH3)2)4", "note": "No temperature can be given in RPBE. With shared crowding, 623 K. The precursor's carbon has no sink in the model's main runs, so any that stays shuts the face, and limits the growth by assumption. A lack of deposition by the precursor alone, or a window's upper end, is therefore no sign that it's stable. In the other limit, if its carbon can also become graphite with no barrier, which may be too easy, the precursor alone first goes on depositing at 375 °C in rev-vdW-DF2. Near or below the simulated amounts of N*, DFT's layers rebuild the face or react, so their saturation is unsure, and a real face may go on reacting.", "rev-vdW-DF2": 648.0, "r²SCAN+rVV10": 923.0, "optB88-vdW": 673.0}, {"member": "TiCpCl3", "note": "The precursor's carbon has no sink in the model's main runs, so any that stays shuts the face, and limits the growth by assumption. A lack of deposition by the precursor alone, or a window's upper end, is therefore no sign that it's stable. In the other limit, if its carbon can also become graphite with no barrier, which may be too easy, the precursor alone first goes on depositing at 425 °C in rev-vdW-DF2.", "rev-vdW-DF2": 698.0, "r²SCAN+rVV10": 748.0, "optB88-vdW": 698.0, "RPBE": 748.0}], "agreement": {"all methods but RPBE": {"on_each_member's_sign": {"agree": 8, "disagree": 0}, "on_each_pair's_order": {"agree": 15, "disagree": 6, "too_close_to_tell": 7}}, "all methods": {"on_each_member's_sign": {"agree": 8, "disagree": 0}, "on_each_pair's_order": {"agree": 14, "disagree": 7, "too_close_to_tell": 7}}, "r²SCAN+rVV10 against rev-vdW-DF2": {"on_each_member's_sign": {"agree": 8, "disagree": 0}, "on_each_pair's_order": {"agree": 16, "disagree": 4, "too_close_to_tell": 8}, "mean_difference": 93.8, "mean_absolute_difference_as_percent_of_the_mean_size": 14.5, "mean_absolute_difference_in_changes_between_members_as_percent_of_their_mean_size": 142.3}, "optB88-vdW against rev-vdW-DF2": {"on_each_member's_sign": {"agree": 8, "disagree": 0}, "on_each_pair's_order": {"agree": 20, "disagree": 0, "too_close_to_tell": 8}, "mean_difference": 0.0, "mean_absolute_difference_as_percent_of_the_mean_size": 2.9, "mean_absolute_difference_in_changes_between_members_as_percent_of_their_mean_size": 35.1}, "RPBE against rev-vdW-DF2": {"on_each_member's_sign": {"agree": 4, "disagree": 0}, "on_each_pair's_order": {"agree": 4, "disagree": 0, "too_close_to_tell": 2}, "mean_difference": 43.8, "mean_absolute_difference_as_percent_of_the_mean_size": 11.1}}}, {"quantity": "the width of the film's window of self-limited growth up to 400 °C, in K (25 for each temperature in it)", "methods_and_checks": ["Our own mean-field simulations of thermal ALD on one face of the film, every 25 °C from 50 to 650 °C, with rate constants from plane-wave DFT: rev-vdW-DF2's structures and vibrations, and each functional's single points. The model has only the film's own surface and buries free carbon only where a quantity says so, so it can miss the decomposition that ends a real window. It assumes that by-products never return, so that an uphill cycle can run, that a dose of Si or B limits itself, and that just one layer of a compound film can react in a cycle, and mixes freely. It also assumes that H and a co-reactant's own species don't crowd the precursor's, though in DFT's layers they do. Many windows rest on that, so a note gives rev-vdW-DF2's value with shared crowding where it differs. Each cycle has its own list of steps, whose choice can change a carbon-bearing precursor's growth hundreds of times, and decide whether there is any. A full layer can jam, since a step's products need their whole size in it, which can give a false lack of growth. Growth can be very sensitive to those sizes: making one residue 7% smaller cut one cycle's a hundredfold, and giving fragments that differ only in H their own sizes, in place of one, moved some onsets by over 200 K, in several functionals alike. Growth counts as the film's where it's near its composition, the precursor doesn't go on depositing with its residues, and no one foreign solid stays favoured, with over one atom a nm² of its foreign elements on the face, through all the doses (in unlimited growth, the precursor's) of the last cycle, or of most of the last ones where they swing. One usually is after some dose, so a real film may be impure. Growth doesn't count as self-limited where a longer dose of the precursor, or of a co-reactant with Al or Zn, was found to raise the deposit steeply, to several layers. All four functionals put every checked deposition from a halide, a carbonyl or RuO4 too far uphill, by about half of its enthalpy's mean size, so a lack of growth, or etching, may be false even where they agree. This model missed our pass mark against published processes (70% of each outcome right, and temperatures within 50 K, better than guessing their median and 75% in order). So did an earlier version, whose cases guided its changes. It ran at its own doses, on flat faces, and is fitted to no case, but wasn't built blind to any. Growth counted, self-limited or not, at any temperature that the paper tried, unless one foreign solid stayed favoured. The figures are rev-vdW-DF2's. Its new cases are too few for a pass. Of 6 processes that grew the metal, it grew it in 3, but all of those are just old cases with one more dose. In 6 that grew an oxide or a nitride, it grew no metal, but nothing else either. For 7 precursors, its temperatures of decomposition were a mean 219 K from the published ones (42% of the absolute temperature; +162 K with its sign), or 120 K (23%; +40 K) if their carbon can become graphite, against 85 K for guessing their median. Many of the published ones are only upper bounds, and one is disputed. On the old cases, which are no test of the changes, it grew the metal in 19 of the 24 that did (RPBE in 4, and rev-vdW-DF2 in 2 if every adsorbate crowds every other), and wrongly in 3 of the 11 that didn't. It was off by 78 K (16%; +58 K) in 18 lowest reported temperatures of growth, against 47 K for guessing, and by 267 K (50%; +255 K) in 8 of decomposition, or 126 K (24%; +37 K) with graphite, against 86 K. Temperatures outside 50 to 650 °C count as those ends, and without graphite 9 of the 15 precursors didn't decompose below 650 °C. Most of the processes that grew the metal burn the ligands of Ru, Rh or Ir, and none confirms the model's growth from a chloride, or of a silicide or an aluminide. The model also missed our pass mark on published processes for Co, Cu, Ni, Pt, W and four nitrides, with no silicide or aluminide among them. They were listed beforehand, but the model was then changed after runs on closely related cycles, and a few weren't calculated. In rev-vdW-DF2 it grew the metal in 13 of 15 that did (7 if every adsorbate crowds every other, and 4 in RPBE), though two of those were only a Cu precursor's own decomposition. The count stayed at 13 until more of nitrogen's steps were added, which made it 14, but that came after these results had been seen, so the gain is no test. It grew the metal in just 2 of 12 more that had been set aside as poorer tests. It grew a conducting nitride in 2 of 10 that did, and only from 450 °C. Of 28 that gave an oxide, another nitride or nothing, it wrongly grew the conductor in 11 (4 with that crowding), and nothing in 14. With O₂ or O₃ as the only co-reactant, all 12 processes of Co, Cu, Ni and W really gave oxides, but it gave the metal in 7. It was off by a mean 122 K (23% of the absolute temperature; +89 K with its sign) in 11 lowest reported temperatures of growth, most of all on the nitrides, against 79 K for guessing their median. In 11 temperatures of decomposition, many only bounds and none on Cu or Ni, it was off by 264 K (51%; +264 K), or 135 K (26%; +84 K) with graphite, against 66 K. Those figures count as 650 °C the 2 that didn't grow below that, and the 7 that didn't decompose (1 with graphite)."], "members": [{"member": "Ti(C6H6)2", "note": "With shared crowding, 0 K. The precursor's own deposition leaves 0 K of rev-vdW-DF2's window if its carbon can also become graphite with no barrier. At 375 °C rev-vdW-DF2 favours solid C after Ti(C6H6)2, by 0.79 eV an atom; and SiC after SiH4, by 0.93 eV an atom. The model keeps such atoms on top, for another dose to remove, so a real film may be less pure, or that solid. The precursor's carbon has no sink in the model's main runs, so any that stays shuts the face, and limits the growth by assumption. A lack of deposition by the precursor alone, or a window's upper end, is therefore no sign that it's stable. In the other limit, if its carbon can also become graphite with no barrier, which may be too easy, the precursor alone first goes on depositing at 325 °C in rev-vdW-DF2. Near or below the simulated amounts of Si*, DFT's layers rebuild the face or react, so their saturation is unsure, and a real face may go on reacting.", "RPBE": 0.0}, {"member": "Ti(CH3)2Cp2", "note": "The precursor's carbon has no sink in the model's main runs, so any that stays shuts the face, and limits the growth by assumption. A lack of deposition by the precursor alone, or a window's upper end, is therefore no sign that it's stable. In the other limit, if its carbon can also become graphite with no barrier, which may be too easy, the precursor alone first goes on depositing at 375 °C in rev-vdW-DF2. At 375 °C in rev-vdW-DF2; 350 °C in optB88-vdW the cycles don't settle, but swing, and their mean is given. Such swings need the model's uniform layer, and may not be real. Near or below the simulated amounts of Si*, DFT's layers rebuild the face or react, so their saturation is unsure, and a real face may go on reacting.", "rev-vdW-DF2": 0.0, "r²SCAN+rVV10": 0.0, "optB88-vdW": 0.0, "RPBE": 0.0}, {"member": "Ti(CH3)Cl3", "note": "With shared crowding, 0 K. The precursor's own deposition leaves 25 K of rev-vdW-DF2's window if its carbon can also become graphite with no barrier. At 325 °C rev-vdW-DF2 favours solid C after Ti(CH3)Cl3, by 1.00 eV an atom; and SiC after SiH4, by 0.88 eV an atom. The model keeps such atoms on top, for another dose to remove, so a real film may be less pure, or that solid. Any metal from the precursor by itself grows at this compound face's rates, though it would soon cover the face, so such growth may be false. The precursor's carbon has no sink in the model's main runs, so any that stays shuts the face, and limits the growth by assumption. A lack of deposition by the precursor alone, or a window's upper end, is therefore no sign that it's stable. In the other limit, if its carbon can also become graphite with no barrier, which may be too easy, the precursor alone first goes on depositing at 275 °C in rev-vdW-DF2. That rate is an upper bound, and the pressure can be several powers of ten off, so any etching, onset or end of growth there is unsure. Growth counts as self-limited at 450 to 650 °C in optB88-vdW, though it's unlimited at a lower temperature. Only thresholds tell the two apart, so it may still rise in step with the dose. Near or below the simulated amounts of Si*, DFT's layers rebuild the face or react, so their saturation is unsure, and a real face may go on reacting."}, {"member": "Ti(CH3CH(CH3)O)4", "note": "Any metal from the precursor by itself grows at this compound face's rates, though it would soon cover the face, so such growth may be false. The precursor's carbon has no sink in the model's main runs, so any that stays shuts the face, and limits the growth by assumption. A lack of deposition by the precursor alone, or a window's upper end, is therefore no sign that it's stable. In the other limit, if its carbon can also become graphite with no barrier, which may be too easy, the precursor alone first goes on depositing at 300 °C in rev-vdW-DF2. Near or below the simulated amounts of O* and Si*, DFT's layers rebuild the face or react, so their saturation is unsure, and a real face may go on reacting.", "rev-vdW-DF2": 0.0, "r²SCAN+rVV10": 0.0, "optB88-vdW": 0.0, "RPBE": 0.0}, {"member": "Ti(N(CH3)2)2Cl2", "note": "Any metal from the precursor by itself grows at this compound face's rates, though it would soon cover the face, so such growth may be false. The precursor's carbon has no sink in the model's main runs, so any that stays shuts the face, and limits the growth by assumption. A lack of deposition by the precursor alone, or a window's upper end, is therefore no sign that it's stable. In the other limit, if its carbon can also become graphite with no barrier, which may be too easy, the precursor alone first goes on depositing at 500 °C in rev-vdW-DF2. Near or below the simulated amounts of N* and Si*, DFT's layers rebuild the face or react, so their saturation is unsure, and a real face may go on reacting.", "rev-vdW-DF2": 0.0, "r²SCAN+rVV10": 0.0, "optB88-vdW": 0.0, "RPBE": 0.0}, {"member": "Ti(N(CH3)2)3Cp", "note": "As the precursor lands, a ligand already lets go of much of its hold on the metal, so its binding includes that, and its first barriers aren't those of the whole molecule. Whether a search finds such a form is partly chance, and can make similar precursors' binding differ by over 2 eV. The precursor's carbon has no sink in the model's main runs, so any that stays shuts the face, and limits the growth by assumption. A lack of deposition by the precursor alone, or a window's upper end, is therefore no sign that it's stable. In the other limit, if its carbon can also become graphite with no barrier, which may be too easy, the precursor alone first goes on depositing at 400 °C in rev-vdW-DF2. Near or below the simulated amounts of N* and Si*, DFT's layers rebuild the face or react, so their saturation is unsure, and a real face may go on reacting.", "rev-vdW-DF2": 0.0, "r²SCAN+rVV10": 0.0, "optB88-vdW": 0.0, "RPBE": 0.0}, {"member": "Ti(N(CH3)2)4", "note": "The precursor's carbon has no sink in the model's main runs, so any that stays shuts the face, and limits the growth by assumption. A lack of deposition by the precursor alone, or a window's upper end, is therefore no sign that it's stable. In the other limit, if its carbon can also become graphite with no barrier, which may be too easy, the precursor alone first goes on depositing at 375 °C in rev-vdW-DF2. Near or below the simulated amounts of N* and Si*, DFT's layers rebuild the face or react, so their saturation is unsure, and a real face may go on reacting.", "rev-vdW-DF2": 0.0, "r²SCAN+rVV10": 0.0, "optB88-vdW": 0.0, "RPBE": 0.0}, {"member": "TiBr4", "note": "With shared crowding, 0 K. Up to 400 °C the film is etched as TiBr3 in only some functionals (400 °C in RPBE), so that may be their error. Near or below the simulated amounts of Si*, DFT's layers rebuild the face or react, so their saturation is unsure, and a real face may go on reacting."}, {"member": "TiCl4", "note": "Near or below the simulated amounts of Si*, DFT's layers rebuild the face or react, so their saturation is unsure, and a real face may go on reacting.", "r²SCAN+rVV10": 0.0}, {"member": "TiCpCl3", "note": "The precursor's carbon has no sink in the model's main runs, so any that stays shuts the face, and limits the growth by assumption. A lack of deposition by the precursor alone, or a window's upper end, is therefore no sign that it's stable. In the other limit, if its carbon can also become graphite with no barrier, which may be too easy, the precursor alone first goes on depositing at 425 °C in rev-vdW-DF2. Near or below the simulated amounts of Si*, DFT's layers rebuild the face or react, so their saturation is unsure, and a real face may go on reacting.", "rev-vdW-DF2": 0.0, "r²SCAN+rVV10": 0.0, "optB88-vdW": 0.0, "RPBE": 0.0}, {"member": "TiF4", "note": "TiF3 leaves as fast as its vapour pressure in the model allows at 275 to 325 °C in rev-vdW-DF2; 375 to 475 °C in r²SCAN+rVV10; 325 to 400 °C in optB88-vdW. That rate is an upper bound, and the pressure can be several powers of ten off, so any etching, onset or end of growth there is unsure. Near or below the simulated amounts of Si*, DFT's layers rebuild the face or react, so their saturation is unsure, and a real face may go on reacting.", "r²SCAN+rVV10": 0.0}, {"member": "TiI4", "note": "With shared crowding, 0 K. Up to 400 °C the film is etched as TiI3 (which is assumed to be as volatile as TiBr3) in only some functionals (375 to 400 °C in RPBE), so that may be their error. Near or below the simulated amounts of Si*, DFT's layers rebuild the face or react, so their saturation is unsure, and a real face may go on reacting."}]}]}